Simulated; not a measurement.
{"formula": "SrBi2HfO6", "space_group": "R3", "property": "orbital make-up of the electronic states", "method": {"name": "r²SCAN, with Löwdin's projections of the states", "program": "our DFT code", "known_error": "In our tests on 61 crystals, our DFT code and VASP agreed within 0.05 eV on a centre and 1 point on a share nine times in ten, but another choice of orbitals often changes a share by 10 to 60% of itself, and typically moves a centre by 0.1 eV, or by 0.3 for an early metal's d and 0.7 for a metal's p."}, "notes": ["Our DFT code projects the states on free atoms' orbitals, made orthogonal by Löwdin's method, and our own script averages over energy, so counts and shares are approximate.", "A shell's centre is the mean energy of the middle 80% of its filled states, over all its element's atoms, and its marks are the means around their 10% and 90% points. Its count includes its share of the bonds, so a formally empty shell has one too.", "What a shell has below the lowest energy that is counted, as in the 2s bands of N, O and F, is left out, so its count can be short.", "Energies are from the valence-band top, and states are counted down to −12 eV, or −17 for Bi 6s. A shell may have gaps between its marks, so its centre is a mean and needn't be a level. Weight in a distant band can pull a mark far out, and the centre too.", "The shares of the highest filled and the lowest empty state are means over any states that are degenerate with them. Those within 0.3 eV can differ, since a flatter band nearby can outweigh that state.", "The rest of the states lies in shells that aren't named, such as most elements' outer s, or in no orbital, as between the atoms. Most metals' empty p shells aren't projected on, so their neighbours' counts and shares take in part of that weight.", "The empty d shell of Sr is projected on for the shares, and not for the counts.", "The d shell of Sr is wide enough to take in part of the neighbours' states, so its weight in the filled states can be too high.", "These states are calculated without spin–orbit coupling, which would split Bi 6p and Hf 5d.", "The remaining notes are on the crystal's structure and ground state.", "With spin–orbit coupling a gap in r²SCAN is usually too narrow, so it needn't be nearer the real one than the gap without."], "caution": "The crystal's structure or ground state is in some doubt; see the notes after the results.", "structure": {"cell": {"a": 6.015, "c": 15.066}, "sites": [["Bi", "3a", 0, 0, 0], ["Bi", "3a", 0, 0, 0.4995], ["Sr", "3a", 0, 0, 0.7211], ["Hf", "3a", 0, 0, 0.2084], ["O", "9b", 0.0742, 0.4116, 0.7722], ["O", "9b", 0.0733, 0.7348, 0.2654]], "relaxed_in": "r²SCAN", "starting_structure": "a guess, made by putting other elements into a known structure and scaling its cell"}, "values": {"filled_shells": {"Bi 6s": {"electrons_per_atom": 1.8, "centre_eV": -8.26, "lower_mark_eV": -9.9, "upper_mark_eV": -0.7}, "Bi 6p": {"electrons_per_atom": 1.4, "centre_eV": -3.54, "lower_mark_eV": -4.6, "upper_mark_eV": -1.6}, "Hf 5d": {"electrons_per_atom": 1.7, "centre_eV": -3.12, "lower_mark_eV": -5.0, "upper_mark_eV": -1.5}, "O 2p": {"electrons_per_atom": 5.0, "centre_eV": -2.3, "lower_mark_eV": -4.2, "upper_mark_eV": -0.8}}, "shares_within_0.3_eV_of_the_valence_band_top_percent": {"O 2p": 77, "Bi 6s": 15, "Bi 6p": 2, "Hf 5d": 2, "Sr 4d": 1, "the rest": 3}, "shares_within_0.3_eV_of_the_conduction_band_bottom_percent": {"Bi 6p": 55, "O 2p": 15, "Sr 4d": 6, "Hf 5d": 4, "Bi 6s": 1, "the rest": 20}, "shares_of_the_highest_filled_state_percent": {"O 2p": 78, "Bi 6s": 16, "Bi 6p": 2, "Hf 5d": 1, "Sr 4d": 1, "the rest": 2}, "shares_of_the_lowest_empty_state_percent": {"Bi 6p": 52, "O 2p": 16, "Sr 4d": 6, "Hf 5d": 3, "the rest": 22}}, "ground_state": {"method": "r²SCAN", "program": "our DFT code", "energy_above_hull_meV_per_atom": 103, "magnetic_order": "none"}, "notes_on_the_results": {"notes": ["The remaining notes are on the crystal's structure and ground state.", "The crystal's relaxation moved far from the starting structure.", "Without spin–orbit coupling, a wide gap in r²SCAN of an oxide of Bi is typically within about 10% of the measured edge of absorption."]}, "run_times": {"this_property": ["Our DFT code, r²SCAN single point with density of states, 2 runs (10 atoms, 5×5×5 k-mesh, 11×11×11 k-mesh for the density of states): 24 to 25 s each on 16 vCPUs (AMD EPYC).", "Of these, the runs added for the analysis of the shells (methods run: r²SCAN) used 6.7 vCPU-minutes.", "Of these, the runs added for the analysis of the band edges (methods run: r²SCAN) used 6.4 vCPU-minutes.", "A calculation may also rest on runs that weren't added for it."]}}